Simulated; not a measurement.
{"formula": "GeAsS", "space_group": "Pnna", "property": "band gap", "method": {"name": "HSE06, without phonons or spin–orbit coupling, but for the values that name the coupling", "program": "dft", "known_error": "In our tests on 150 semiconductors to which it gave 1 to 4 eV, HSE06 missed the measured gap by 0.3 eV on average, and was up to about 1 eV too narrow in ionic ones."}, "notes": ["HSE06's band edges were sought on its k-mesh, at points where the ground state's bands lie at or near their edges, and where its own levels pointed to a narrower gap. So a place that symmetry doesn't fix is usually taken from those bands, and is only rough.", "Coordinates of k are in the reciprocal axes of the conventional cell."], "structure": {"cell": {"a": 4.981, "b": 10.004, "c": 11.635}, "sites": [["Ge", "4c", 0.25, 0, 0.2373], ["Ge", "4d", 0.6909, 0.25, 0.25], ["As", "8e", 0.0814, 0.5897, 0.8751], ["S", "8e", 0.0743, 0.651, 0.3811]], "relaxed_in": "r²SCAN+rVV10", "starting_structure": "a guess, made by putting other elements into another crystal's structure, and relaxing or resizing it with learned potentials"}, "values": {"band_gap_eV": 2.59, "gap_type": "indirect", "valence_top_at": "near k = (0.36, 0, 0)", "conduction_bottom_at": "near k = (0.26, 0.35, 0.5)", "least_direct_gap_eV": 2.77, "least_direct_gap_at": "near k = (0.15, 0, 0)", "band_gap_with_spin_orbit_eV": 2.58}, "ground_state": {"method": "r²SCAN+rVV10", "program": "dft", "energy_above_hull_meV_per_atom": 0, "band_gap_eV": 2.1, "magnetic_order": "none"}, "notes_on_the_results": {"notes": ["The gap with spin–orbit coupling is HSE06's, less the 0.01 eV that the coupling takes from the gap in r²SCAN on this structure."]}, "run_times": {"this_property": ["HSE06 single point with band energies (24 atoms, 20 k-points, bands at 5 k-points): 38 s on 32 vCPUs (AMD EPYC).", "r²SCAN single point (24 atoms, 16 k-points): 14 s on 4 vCPUs (AMD EPYC).", "r²SCAN single point (24 atoms, 72 k-points): 11 s on 16 vCPUs (AMD EPYC).", "r²SCAN single point with band energies, 3 runs (24 atoms, 16 k-points): from 9 s (bands at 20 k-points) to 19 s (bands at 53 k-points) on 16 vCPUs (AMD EPYC), summing to 42 s.", "r²SCAN single point with band energies (24 atoms, 16 k-points, bands at 10 k-points): 21 s on 4 vCPUs (AMD EPYC).", "r²SCAN+SOC single point with band energies (24 atoms, 16 k-points, with a search for the band edges over many further k-points): 30 s on 16 vCPUs (AMD EPYC).", "Together these used 45 vCPU-minutes.", "Of these, the runs added for a study of the band edges with spin–orbit coupling (methods run: r²SCAN, r²SCAN+SOC) used 24 vCPU-minutes.", "A calculation may also rest on runs that weren't added for it."]}}